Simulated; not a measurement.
{"formula": "Au4SiP8", "space_group": "I4_1/a", "property": "effective masses", "method": {"name": "r²SCAN without spin–orbit coupling or phonons, as the bare bands' conductivity masses, averaged over each edge's carriers at 300 K", "program": "The DFT code and BoltzTraP2 26.3.1", "known_error": "In our tests against HSE06 with spin–orbit coupling, r²SCAN's mean masses were 8% off for the electrons of 12 semiconductors and 13% off for the holes of nine, which were mostly too light."}, "notes": ["A carrier's mass is the harmonic mean over directions.", "The distance to the next band is the least at one k-point, among the states within 0.1 eV of the edge.", "Coordinates of k are in the reciprocal axes of the conventional cell."], "structure": {"origin_choice": 2, "cell": {"a": 12.94, "c": 5.897}, "sites": [["Au", "16f", 0.0341, 0.0639, 0.6949], ["Si", "4a", 0, 0.25, 0.125], ["P", "16f", 0.0936, 0.1471, 0.36], ["P", "16f", 0.1599, 0.4722, 0.0938]], "relaxed_in": "r²SCAN", "starting_structure": "a guess, made by putting other elements into another crystal's structure, and relaxing or resizing it with learned potentials"}, "values": {"electron_mass_mₑ": 0.36, "electron_masses_by_direction_mₑ": {"in the ab plane": 0.35, "along c": 0.38}, "electron_density_of_states_mass_mₑ": 0.52, "effective_density_of_conduction_states_at_300_K_per_cm3": 9.5e+18, "conduction_bottom_at": "near k = (0, 0, 0.43)", "distance_to_the_next_conduction_band_eV": 0.33, "hole_mass_mₑ": 0.81, "hole_masses_by_direction_mₑ": {"in the ab plane": 1.0, "along c": 0.58}, "hole_density_of_states_mass_mₑ": 3.3, "effective_density_of_valence_states_at_300_K_per_cm3": 1.5e+20, "valence_top_at": "near k = (0.79, 0.07, 0.13)", "distance_to_the_next_valence_band_eV": 0.06}, "ground_state": {"method": "r²SCAN", "program": "dft", "energy_above_hull_meV_per_atom": 83, "magnetic_order": "none"}, "notes_on_the_results": {"notes": ["The remaining notes are on the crystal's structure and ground state.", "At its size, the gap in r²SCAN is typically 20 to 40% too narrow, by our tests, and can be under half the real one."]}, "run_times": {"this_property": ["r²SCAN single point with band energies, 6 runs (26 atoms, 48 k-points): from 27 s (bands at 28 k-points) to 74 s (bands at 320 k-points) on 16 vCPUs (Intel Xeon), summing to 5.9 min.", "r²SCAN single point with band energies (26 atoms, 48 k-points, bands at 2 k-points): 20 s on 4 vCPUs (Intel Xeon).", "BoltzTraP2, band interpolation and Boltzmann transport (26 atoms, 7 bands, 695 irreducible k-points): 17 s on 4 vCPUs (AMD EPYC).", "Together these used 97 vCPU-minutes."]}}